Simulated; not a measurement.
{"formula": "Fr2HgF4", "space_group": "I4/mmm", "property": "elastic stiffness", "method": {"name": "r²SCAN, from the stresses under strains of about 1% with the atoms relaxed, at 0 K", "program": "dft", "known_error": "In our tests of r²SCAN on semiconductors and insulators without moments, the bulk modulus was typically 6% from the measured one (167 crystals), and the shear modulus 4%, mostly too high (57)."}, "notes": ["The constants are the independent ones, in Voigt's notation, with x along a and y in the plane of a and b.", "The first three moduli are a polycrystal's, as Hill's means of Reuss's and Voigt's bounds, and they give the sound speeds and the Debye temperature. The hydrostatic bulk modulus is a single crystal's, in the limit of zero pressure. The minimum conductivity is Cahill's estimate of what vibrations alone would carry in the same solid fully disordered, at high temperature, and isn't the crystal's.", "An elastically stable crystal can still have unstable vibrations.", "The values leave out spin–orbit coupling.", "The remaining notes are on the crystal's structure and ground state.", "Nearly all the compounds of Fr from which the hull is built are copies of like elements' compounds, so a missing competing phase is likelier than usual.", "The gap of a halide in r²SCAN is typically 25 to 35% too narrow, by our tests.", "With spin–orbit coupling a gap in r²SCAN is usually too narrow, so it needn't be nearer the real one than the gap without."], "values": {"bulk_modulus_GPa": 32.0, "shear_modulus_GPa": 10.5, "young_modulus_GPa": 28.5, "poisson_ratio": 0.35, "elastically_stable": true, "elastic_constants_GPa": {"C11": 52.2, "C12": 16.2, "C13": 24.0, "C33": 57.4, "C44": 6.7, "C66": 11.0}, "density_g_per_cm3": 7.37, "hydrostatic_bulk_modulus_GPa": 31.8, "bulk_modulus_bounds_GPa": [31.8, 32.2], "shear_modulus_bounds_GPa": [9.7, 11.4], "universal_anisotropy_index": 0.88, "bulk_over_shear_modulus": 3.04, "young_moduli_along_x_y_z_GPa": [41.3, 41.3, 40.6], "linear_compressibilities_along_x_y_z_per_TPa": [12.0, 12.0, 7.35], "longitudinal_sound_speed_km_per_s": 2.5, "transverse_sound_speed_km_per_s": 1.2, "mean_sound_speed_km_per_s": 1.35, "debye_temperature_K": 140, "minimum_lattice_thermal_conductivity_W_per_m_K": 0.33}, "structure": {"cell": {"a": 4.682, "c": 14.849}, "sites": [["Fr", "4e", 0, 0, 0.3559], ["Hg", "2a", 0, 0, 0], ["F", "4c", 0, 0.5, 0], ["F", "4e", 0, 0, 0.1505]], "relaxed_in": "r²SCAN", "starting_structure": "a guess, made by putting other elements into another crystal's structure, with its cell estimated from like compounds, by learned potentials and a fit to DFT's volumes"}, "ground_state": {"method": "r²SCAN", "program": "dft", "energy_above_hull_meV_per_atom": 0, "magnetic_order": "none"}, "run_times": {"this_property": ["r²SCAN relaxation in a fixed cell for the elastic constants, 2 runs (7 atoms, 147 k-points, 5 steps): 30 to 36 s each on 16 vCPUs (Intel Xeon).", "r²SCAN relaxation in a fixed cell for the elastic constants, 3 runs (7 atoms, 147 k-points, 4 steps): 29 s to 3.4 min each on 4 vCPUs (Intel Xeon), summing to 7.1 min.", "Together these used 46 vCPU-minutes."]}}